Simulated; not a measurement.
{"property": "local vibrational modes of a defect", "host": "bixbyite Y₂O₃", "formula": "Y2O3", "defect": "Ge on a site of Y paired with N on a site of O", "symbol": "Ge_Y–N_O", "charge": "-2", "space_group_of_the_host": "Ia-3", "series": ["Local modes of N on a site of O paired with another defect, in bixbyite Y₂O₃", "Local modes of Ge_Y–N_O in bixbyite Y₂O₃, by charge", "Local modes of Ge_Y–N_O(-2) across hosts"], "method": "Every value is calculated by DFT, and not measured, in the plane-wave PAW program VASP 6.6.1, and is in the meta-GGA r²SCAN unless it's under another method's name. The cell has 80 sites, on the lattice of r²SCAN in our DFT code, with one mean-value k-point, a cutoff of 500 eV and the PAW files Ge_d, N_GW_new, O_GW_new and Y_sv. Its charge has a uniform background, and its forces no correction for that. Each run began with a rough one in PBEsol, from neutral atoms, whose mismatch in charge can set off a BRMIX warning there. The form and spin that it starts from were the lowest at this charge in HSE06, in a search of many sites, shapes and spins in our DFT code, on an earlier build, in which this charge is stable for some Fermi levels. That leaves out states whose carrier spreads into the host's bands. Such a search misses a lower form in about 4% of cases. r²SCAN relaxed that start, and moved the light atom (N#1) by ±0.02 Å along three axes. The other force constants began as the perfect supercell's in r²SCAN, with guessed springs for new bonds. Those that a local mode needs were then calculated, by further moves along it, until at least 95% of it lay along calculated moves. That analysis is by our own code. To compare methods, the screened hybrid HSE06 and the GGAs PBEsol and RPBE were each set to relax the defect in that cell, and to move it there along the highest of those modes, up to three (only the highest of a degenerate set), allowing for a small change in their shape. All keep that one lattice. Each method's own would change its values. There is no dispersion term, spin–orbit coupling, temperature or zero-point expansion of the lattice.", "lab_check": "For modes of heavier atoms, r²SCAN passed a check against 45 measured lines in semiconductors, with none in an oxide. It found no mode for one. Its harmonic values of the rest were 2.0% off on average and 9% at worst, and its changes between defects in one host were 8% off, with the right sign in 269 of the 270 that were over 3%. HSE06 was about 2% off, and PBEsol and RPBE 3 to 4% too low. Over both H and heavier atoms, 45 isotope shifts were 4.6% off. Most of the measured lines were read in abstracts, reviews and tables, and no mode in a gap of the host's bands was among them.", "known_error": "In 95 defects in oxides, nitrides and other crystals with wide gaps, a cell of about twice this size changed local modes by 0.5% on average and 2.6% at most, but for one that relaxed otherwise. A 2×2×2 k-mesh changed those of about 120 defects by 0.2% on average and 3% at most. Harder PAW files at 950 eV changed 115 defects' modes by 0.5% on average and 7% at most. Moving every atom changed three defects' by at most 0.2%. A mode near a band's edge can count as local in one cell and not in another, and one can be missed if it's weakly localised, above all in a gap, or if it lies mostly on a displaced neighbour. Under 1,000 cm⁻¹ HSE06's values, which come from its forces, are now and then rough. ", "definitions": "A local mode here lies outside the perfect crystal's phonon bands (over 1% above their top, or in a gap and 2.5% clear of them), and has at least 30% of its kinetic energy on the light atoms and their neighbours. The defect's other atoms may have modes of their own, which are given apart, and only where they were calculated and lie over 2% above the bands. The point group is that of the atoms within about 3 Å of the defect, to 0.05 Å. Modes that it makes degenerate are given as one, at their mean, since the cell's shape and its k-points can split them, and can lower the point group too. Wavenumbers are harmonic unless they're called anharmonic, and are for each element's commonest isotope. Whether a mode shows in infrared absorption or Raman scattering isn't calculated. A light atom's force constants and own wavenumbers are with every other atom held, along its three principal axes, and aren't lines of a spectrum. Its quartiles are those of the wavenumbers among which its kinetic energy along that axis is shared once all atoms move. Inside the host's bands these are rough, since they rest mostly on the perfect crystal's force constants, and are no sharp lines. A small v is a vacancy.", "structure_in_r²SCAN": {"shape": "One Ge lies 0.39 Å from a 6-fold site of Y, with 1 N at 1.85 Å and 4 O at 2.21 to 2.82 Å. One N lies on a 4-fold site of O, with 1 Ge at 1.85 Å, 3 Y at 2.27 to 2.36 Å and 1 O at 2.90 Å. Those two atoms are 1.85 Å apart.", "point_group": "C1", "atoms_Å": {"N#1": "0.000 0.000 0.000", "Ge#2": "-0.686 1.233 1.200", "Y#3": "-1.005 -1.181 -1.662", "Y#4": "1.646 -0.903 1.307", "Y#5": "1.315 1.427 -1.350"}, "largest_force_left_eV/Å": 0.005}, "electrons_in_r²SCAN": {"net_spin_μB": 0, "least_gap_within_one_spin_at_the_k_point_eV": 3.22, "energies_of_other_net_spins_above_it_unrelaxed_eV": {"2 μB": 2.98}}, "top_of_the_host's_phonon_bands_in_r²SCAN": "619 cm⁻¹, from the force constants of a perfect cell of 160 sites. Those lack the long-range field of the longest longitudinal optical waves, which may lie higher, or in a gap. Without that field a gap among the optical bands can also close, and a mode in it then isn't listed.", "local_modes": [{"r²SCAN_wavenumber_cm⁻¹": 701, "degeneracy": 1, "lies": "13% above the host's phonon bands", "motion": "It mainly stretches Ge#2–N#1.", "shares_of_its_kinetic_energy": {"N#1": 0.8, "Ge#2": 0.07}, "moves_for_a_longest_of_1": {"N#1": "0.11 -0.62 -0.78", "Ge#2": "-0.04 0.08 0.08"}, "changes_of_bonds_with_those_moves": {"N#1–Ge#2": 1.08, "N#1–Y#3": -0.87, "N#1–Y#4": 0.13, "N#1–Y#5": -0.13}, "direction_of_N#1's_move": "9° from a ⟨110⟩ direction", "isotopes_in_r²SCAN": [{"change": "¹⁵N in place of ¹⁴N at N#1", "wavenumber_cm⁻¹": 682, "shift_cm⁻¹": -18.7}], "by_method_cm⁻¹": {"r²SCAN": 701, "HSE06": 709, "PBEsol": 665, "RPBE": 665}, "methods'_range_as_%_of_their_mean": 6.4}], "light_atoms_in_r²SCAN": [{"atom": "N#1", "neighbours_Å": {"Ge#2": 1.853, "Y#3": 2.273, "Y#4": 2.287, "Y#5": 2.364}, "principal_axes": [{"axis": "-0.08 0.62 0.78", "force_constant_eV/Å²": 21.8, "own_wavenumber_cm⁻¹": 650, "quartiles_cm⁻¹": [700, 700, 700]}, {"axis": "0.82 -0.41 0.41", "force_constant_eV/Å²": 11.9, "own_wavenumber_cm⁻¹": 482, "quartiles_cm⁻¹": [430, 480, 570]}, {"axis": "0.57 0.67 -0.47", "force_constant_eV/Å²": 9.48, "own_wavenumber_cm⁻¹": 429, "quartiles_cm⁻¹": [360, 410, 470]}]}], "bonds_by_method_Å": {"N#1–Ge#2": {"r²SCAN": 1.853, "HSE06": 1.843, "PBEsol": 1.868, "RPBE": 1.882}}, "host_crystal": {"primitive_cell_Å": ["5.3045 5.3045 5.3045", "5.3045 -5.3045 -5.3045", "-5.3045 5.3045 -5.3045"], "supercell_matrices": {"80 sites": [[1, 0, 1], [0, 1, 1], [-1, -1, 0]]}}, "run_times": ["r²SCAN relaxation, force constants and local modes, in VASP, in the small cell (80 atoms): 1,741 s on 16 vCPUs (AMD EPYC).", "HSE06 relaxation and displacements, in VASP, in the small cell (80 atoms): 2,538 s on 32 vCPUs (AMD EPYC).", "PBEsol relaxation and displacements, in VASP, in the small cell (80 atoms): 697 s on 16 vCPUs (AMD EPYC).", "RPBE relaxation and displacements, in VASP, in the small cell (80 atoms): 792 s on 16 vCPUs (Intel Xeon).", "r²SCAN single point at another spin, in VASP, in the small cell (80 atoms): 250 s on 16 vCPUs (AMD EPYC)."]}